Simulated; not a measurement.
{"formula": "Ca6PtAg", "space_group": "Amm2", "property": "orbital make-up of the electronic states", "method": {"name": "r²SCAN, with Löwdin's projections of the states", "program": "our DFT code", "known_error": "In our tests on 61 crystals, our DFT code and VASP agreed within 0.05 eV on a centre and 1 point on a share nine times in ten, but another choice of orbitals often changes a share by 10 to 60% of itself, and typically moves a centre by 0.1 eV, or by 0.3 for an early metal's d and 0.7 for a metal's p."}, "notes": ["Our DFT code projects the states on free atoms' orbitals, made orthogonal by Löwdin's method, and our own script averages over energy, so counts and shares are approximate.", "A shell's centre is the mean energy of the middle 80% of its filled states, over all its element's atoms, and its marks are the means around their 10% and 90% points. Its count includes its share of the bonds, so a formally empty shell has one too.", "Energies are from the Fermi level, and states are counted down to −12 eV. A shell may have gaps between its marks, so its centre is a mean and needn't be a level. Weight in a distant band can pull a mark far out, and the centre too.", "Densities of states are of both spins, and are converged to about 5%, except beside narrow peaks and in dips. Those at the Fermi level are averaged over about 0.1 eV, so beside a steep edge they take in its tail.", "The empty d shell of Ca is projected on for the shares, and not for the counts.", "The d shell of Ca is wide enough to take in part of the neighbours' states, so its weight at the Fermi level can be too high.", "These states are calculated without spin–orbit coupling, which would split Pt 5d."], "caution": "Some of these results are doubtful; see the notes after them.", "values": {"filled_shells": {"Pt 5d": {"electrons_per_atom": 9.5, "centre_eV": -3.14, "lower_mark_eV": -3.4, "upper_mark_eV": -2.8}, "Ag 4d": {"electrons_per_atom": 9.9, "centre_eV": -5.19, "lower_mark_eV": -5.3, "upper_mark_eV": -5.1}}, "states_at_the_fermi_level_per_eV_per_atom": 0.71, "mean_states_per_eV_per_atom_in_ranges_from_the_fermi_level": {"−1.5 to 0 eV": 0.48, "−0.3 to 0 eV": 0.52, "0 to 0.3 eV": 0.96, "0 to 1.5 eV": 1.06}, "shares_at_the_fermi_level_percent": {"Ca 3d": 55, "Pt 5d": 1, "the rest": 43}, "states_at_the_fermi_level_per_eV_per_atom_of_its_element": {"Ca 3d": 0.52, "Pt 5d": 0.083, "Ag 4d": 0.024}}, "structure": {"cell": {"a": 9.562, "b": 4.158, "c": 13.07}, "sites": [["Ca", "2a", 0, 0, 0], ["Ca", "2b", 0.5, 0, 0.1518], ["Ca", "4c", 0.1761, 0, 0.7327], ["Ca", "4c", 0.3043, 0, 0.4369], ["Pt", "2a", 0, 0, 0.3417], ["Ag", "2b", 0.5, 0, 0.8304]], "relaxed_in": "r²SCAN", "starting_structure": "a guess, made by putting other elements into another crystal's structure, and relaxing or resizing it with learned potentials"}, "ground_state": {"method": "r²SCAN", "program": "our DFT code", "energy_above_hull_meV_per_atom": 12, "magnetic_order": "none"}, "notes_on_the_results": {"notes": ["Within 1.5 eV of the Fermi level the density of states, per eV and atom and averaged over about 0.1 eV, is highest (1.21) at +0.60 eV. Within 1.5 eV of the Fermi level it is lowest (0.31) at −1.10 eV.", "The rest of the states lies in shells that aren't named, such as most elements' outer s, or in no orbital, as between the atoms. At the Fermi level it is so large that the named shells are a poor description. Most metals' empty p shells aren't projected on, so their neighbours' counts and shares take in part of that weight."]}, "run_times": {"this_property": ["Our DFT code, r²SCAN single point with density of states, 2 runs (8 atoms, 324 k-points, 2,023-point k-mesh for the density of states): 63 to 64 s each on 16 vCPUs (AMD EPYC).", "Of these, the runs added for the analysis of the shells (methods run: r²SCAN) used 17 vCPU-minutes.", "Of these, the runs added for the analysis of the Fermi level (methods run: r²SCAN) used 17 vCPU-minutes.", "A calculation may also rest on runs that weren't added for it."]}}